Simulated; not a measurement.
{"formula": "YCuSe2", "space_group": "C2/m", "property": "elastic stiffness", "method": {"name": "r²SCAN, from the stresses under strains of about 1% with the atoms relaxed, at 0 K", "program": "dft", "known_error": "In our tests of r²SCAN on semiconductors and insulators without moments, the bulk modulus was typically 6% from the measured one (167 crystals), and the shear modulus 4%, mostly too high (57)."}, "notes": ["The constants are the independent ones, in Voigt's notation, with x along a and y in the plane of a and b.", "The first three moduli are a polycrystal's, as Hill's means of Reuss's and Voigt's bounds, and they give the sound speeds and the Debye temperature. The hydrostatic bulk modulus is a single crystal's, in the limit of zero pressure. The minimum conductivity is Cahill's estimate of what vibrations alone would carry in the same solid fully disordered, at high temperature, and isn't the crystal's.", "An elastically stable crystal can still have unstable vibrations.", "The remaining notes are on the crystal's structure and ground state.", "r²SCAN puts Cu's and Ag's filled d levels too high, so such a compound's gap is typically 0.6 to 1.1 eV too narrow, and can close."], "structure": {"cell": {"a": 14.556, "b": 4.07, "c": 7.088, "beta": 117.98}, "sites": [["Y", "4i", 0.2496, 0, 0.255], ["Cu", "4i", 0.0642, 0, 0.4056], ["Se", "4i", 0.1267, 0, 0.7954], ["Se", "4i", 0.3805, 0, 0.7058]], "relaxed_in": "r²SCAN", "starting_structure": "a guess, made by putting other elements into another crystal's structure, and relaxing or resizing it with learned potentials"}, "values": {"bulk_modulus_GPa": 56.1, "shear_modulus_GPa": 28.5, "young_modulus_GPa": 73.2, "poisson_ratio": 0.28, "elastically_stable": true, "elastic_constants_GPa": {"C11": 103, "C12": 43.9, "C13": 38.3, "C22": 121, "C23": 22.2, "C33": 81.8, "C44": 24.7, "C55": 24.6, "C66": 33.7, "C15": 8.6, "C25": -1.6, "C35": -2.6, "C46": -8.1}, "density_g_per_cm3": 5.56, "hydrostatic_bulk_modulus_GPa": 55.0, "bulk_modulus_bounds_GPa": [55.0, 57.2], "shear_modulus_bounds_GPa": [27.0, 30.1], "universal_anisotropy_index": 0.61, "bulk_over_shear_modulus": 1.97, "young_moduli_along_x_y_z_GPa": [71.2, 101, 65.9], "linear_compressibilities_along_x_y_z_per_TPa": [4.28, 5.07, 8.84], "longitudinal_sound_speed_km_per_s": 4.12, "transverse_sound_speed_km_per_s": 2.26, "mean_sound_speed_km_per_s": 2.52, "debye_temperature_K": 264, "minimum_lattice_thermal_conductivity_W_per_m_K": 0.59}, "measured": ["Measured on CuYSe2 (trigonal, P-3): density 5.57 g/cm³ (X-ray)."], "ground_state": {"method": "r²SCAN", "program": "dft", "energy_above_hull_meV_per_atom": 3, "magnetic_order": "none"}, "run_times": {"this_property": ["r²SCAN relaxation in a fixed cell for the elastic constants, 9 runs (8 atoms, 96 k-points): from 7 s (2 steps) to 20 s (5 steps) on 16 vCPUs (AMD EPYC), summing to 2.2 min."]}}